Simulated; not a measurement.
{"subject": "The ideal tensile strength of the Σ19 (331)[1-10] symmetric tilt boundary of Ir (fcc)", "series": ["Tensile strength of grain boundaries in Ir (fcc): symmetric tilt about [1-10]", "Tensile strength of the Σ19 (331)[1-10] symmetric tilt boundary in fcc crystals"], "method": "Plane-wave PAW DFT in VASP 6.6.1 (our patched build, which its runs name), at 0 K, without vibrations or spin–orbit coupling. A periodic bicrystal is stretched along its boundaries' normal, with its width held at the bulk's and no shear strain, and its atoms are relaxed at each step. The strength is the highest normal stress on that path. r²SCAN, PBEsol and RPBE each have a path of their own, on their own lattice and with their own random shaking. The cell is too small for a crack or a dislocation to start locally, so this is an ideal strength, far above a real one. The cell has 28 sites, is 2.7 Å across at its narrowest, and has two equivalent boundaries about 13 Å apart. Their starting form was proposed by a search on potentials, relaxed by DFT in our DFT code, and scaled to VASP's lattice. Strains count from that clean cell's height. The steps are of 3% strain, until the stress has fallen by a fifth, or for three steps after its highest. A bicrystal goes on past such a fall while it has slid more than it has opened, and for up to six steps after its highest while its stress is rising again. Two more, of 1.5% and 0.75%, then start from the highest point so far, and from any earlier peak that it fell a fifth from. Each step's start is shaken by 0.02 Å, and relaxed without symmetry, by an optimiser of ours, to 0.008 eV/Å, or until its stress is 30% under the highest. So a stress that is marked as not fully relaxed shows only where we stopped, and might have fallen to nothing. No test for saddles follows, and the highest point usually lies slightly past an instability. The perfect crystal is stretched along the same direction, but unshaken and in its smallest cell, so no slip or longer wave can lower its strength. The datasets are Ir, the cutoff is 450 eV, and the Gaussian smearing is 0.15 eV. The bicrystal's mesh is 11×5×1. Stresses are corrected for the basis's own (Pulay) stress, which was found from the bulk's energies, and is +0.1 GPa in r²SCAN. The k-points that are listed for the lattice's runs are counted before the crystal's symmetry reduced them. The paths have no spin. r²SCAN's highest point is also solved from a start with parallel moments on its transition metals, though a rough first run in PBEsol can remove weak ones.", "known_errors": "In our tests, other shaking and a finer k-mesh changed 15 strengths of six boundaries by a median 2%, but one by over 10% (Cu with Bi), and moved Cu's stresses before the peak by up to 9% of its strength, and Al's by about 5%. Merely rerunning an Ir boundary that rearranges changed its strength by up to 12%. Doubling the cell's narrow side lowered the strength of Mo's Σ5 (310) by 11%, and made the Σ3 (111) of Mo and W give way sooner too, but didn't change that of NiAl's Σ5 (310). A second code, our DFT code, with the unstretched cell's height and shear relaxed, gave seven r²SCAN strengths from 5% lower to 0.5% higher. ", "lab_check": "Ideal strengths of grain boundaries have no lab check, as real ones fail from flaws at far lower stresses.", "the_perfect_crystal": {"strain_percent_and_stress_GPa": {"r²SCAN": [[0.0, 0.0], [3.0, 18.8], [6.0, 31.9], [9.0, 40.4], [12.0, 45.0], [15.0, 47.1], [18.0, 47.3], [18.75, 47.2], [19.5, 47.0], [21.0, 46.5], [24.0, 45.4], [27.0, 44.3]], "PBEsol": [[0.0, 0.0], [3.0, 19.4], [6.0, 33.1], [9.0, 42.1], [12.0, 47.1], [15.0, 49.6], [18.0, 50.1], [18.75, 49.9], [19.5, 49.8], [21.0, 49.4], [24.0, 48.4], [27.0, 47.5]], "RPBE": [[0.0, 0.1], [3.0, 16.7], [6.0, 28.3], [9.0, 35.7], [12.0, 39.8], [15.0, 41.6], [18.0, 41.8], [18.75, 41.7], [19.5, 41.5], [21.0, 41.1], [24.0, 40.2], [27.0, 39.3]]}, "strength_GPa": {"r²SCAN": 47.3, "PBEsol": 50.1, "RPBE": 41.8}, "r²SCAN_at_the_highest_stress": {"mean_sideways_stress_GPa": 26.2, "shear_stress_on_the_plane_GPa": 4.6}}, "the_boundary": {"strain_percent_and_stress_GPa": {"r²SCAN": [[0.0, 0.1], [3.0, 15.0], [6.0, 26.1], [9.0, 32.1], [12.0, 33.7], [12.75, 22.7, "not fully relaxed"], [13.5, 20.8, "not fully relaxed"], [15.0, 21.0, "not fully relaxed"]], "PBEsol": [[0.0, 0.7], [3.0, 16.0], [6.0, 27.5], [9.0, 34.1], [12.0, 36.1], [15.0, 38.7], [15.75, 39.2], [16.5, 24.3, "not fully relaxed"], [18.0, 25.2, "not fully relaxed"]], "RPBE": [[0.0, 0.3], [3.0, 13.4], [6.0, 23.1], [9.0, 28.5], [12.0, 29.9], [12.75, 30.3], [13.5, 15.9, "not fully relaxed"], [15.0, 18.1, "not fully relaxed"]]}, "strength_GPa": {"r²SCAN": 33.7, "PBEsol": 39.2, "RPBE": 30.3}, "r²SCAN_at_the_highest_stress": {"mean_sideways_stress_GPa": 23.3, "shear_stress_on_the_plane_GPa": 0.0}, "r²SCAN_structures": {"most_stretched_bond": {"atoms": "Ir–Ir", "length_A": {"at_0_percent": 2.67, "at_the_highest_stress": 3.38}, "its_nearer_atom_from_a_boundary_A": 1.6}, "roomiest_hole": {"at_0_percent": {"radius_to_the_nearest_nucleus_A": 2.1, "that_atom's_first_distance_from_a_boundary_A": 1}, "at_the_highest_stress": {"radius_to_the_nearest_nucleus_A": 2.2, "that_atom's_first_distance_from_a_boundary_A": 1}, "at_15_percent_not_fully_relaxed": {"radius_to_the_nearest_nucleus_A": 2.5, "that_atom's_first_distance_from_a_boundary_A": 2}}, "largest_sideways_slip_between_neighbours_A": {"at_the_highest_stress": 0.4, "at_15_percent_not_fully_relaxed": 0.8}}}, "result": {"strength_GPa": {"r²SCAN": 33.7, "PBEsol": 39.2, "RPBE": 30.3}, "change_from_the_perfect_crystal_percent": {"r²SCAN": -28.9, "PBEsol": -21.8, "RPBE": -27.5}, "agreement": "The methods span 23% of the highest strength. In r²SCAN, PBEsol and RPBE it's weaker than the perfect crystal."}, "structure": {"about": "The bicrystal at its highest stress, relaxed in r²SCAN, in Cartesian Å. Its boundaries began near 0.5 and 0.0 of its height.", "cell": [[2.724, 0.0, 0.0], [1.362, 5.937, 0.0], [0.0, 0.0, 28.449]], "atoms": ["Ir 1.36 1.75 0.89", "Ir 2.72 4.08 1.43", "Ir 2.72 0.16 2.83", "Ir 1.36 2.46 3.58", "Ir 2.72 4.57 4.76", "Ir 2.72 0.96 5.51", "Ir 1.36 3.06 6.74", "Ir 2.72 5.36 7.44", "Ir 2.72 1.51 8.67", "Ir 1.36 3.81 9.41", "Ir 2.72 5.93 10.56", "Ir 2.72 2.31 11.40", "Ir 1.36 4.51 12.72", "Ir 1.36 0.83 13.29", "Ir 2.73 4.19 15.12", "Ir 1.37 1.86 15.65", "Ir 1.37 5.79 17.06", "Ir 2.73 3.48 17.81", "Ir 1.37 1.37 18.99", "Ir 1.37 4.98 19.74", "Ir 2.73 2.88 20.97", "Ir 1.37 0.58 21.66", "Ir 1.37 4.44 22.90", "Ir 2.73 2.13 23.64", "Ir 1.37 0.01 24.79", "Ir 1.37 3.63 25.63", "Ir 2.73 1.43 26.94", "Ir 2.73 5.11 27.52"]}, "run_times": ["r²SCAN stresses of the perfect crystal, for its lattice, in VASP (1 atoms): 82 s on 16 vCPUs (Intel Xeon).", "PBEsol stresses of the perfect crystal, for its lattice, in VASP (1 atoms): 51 s on 16 vCPUs (AMD EPYC).", "RPBE stresses of the perfect crystal, for its lattice, in VASP (1 atoms): 42 s on 16 vCPUs (AMD EPYC).", "r²SCAN relaxation in VASP, 8 runs (28 atoms): 460 to 2,944 s each on 32 vCPUs (AMD EPYC, Intel Xeon).", "r²SCAN single point from other starting moments in VASP (28 atoms): 738 s on 32 vCPUs (AMD EPYC).", "PBEsol relaxation in VASP, 9 runs (28 atoms): 218 to 982 s each on 32 vCPUs (AMD EPYC, Intel Xeon).", "RPBE relaxation in VASP, 8 runs (28 atoms): 227 to 1,770 s each on 32 vCPUs (AMD EPYC, Intel Xeon).", "r²SCAN relaxation in VASP, 12 runs (1 atoms): 77 to 199 s each on 16 vCPUs (AMD EPYC, Intel Xeon).", "r²SCAN single point from other starting moments in VASP (1 atoms): 524 s on 16 vCPUs (AMD EPYC).", "PBEsol relaxation in VASP, 12 runs (1 atoms): 29 to 43 s each on 16 vCPUs (AMD EPYC, Intel Xeon).", "RPBE relaxation in VASP, 12 runs (1 atoms): 29 to 73 s each on 16 vCPUs (AMD EPYC, Intel Xeon)."]}